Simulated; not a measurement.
{"formula": "Sr4TlSb3O", "space_group": "I4/mcm", "property": "Bader charges", "method": {"name": "r²SCAN+rVV10, with Bader's analysis of the density", "program": "our DFT code", "known_error": "In our tests on over 100 crystals, our DFT code's and VASP's mean charges of an element differed by 0.01 e in the median, and by about 0.3 e at most, in perchlorates, where our DFT code's match a calculation with all the electrons."}, "notes": ["Sites are numbered by element in the order of the structure's list, and are given only where an element's atoms differ by 0.05 e or more.", "A Bader charge is not an oxidation state: in a salt it's usually smaller, and in an alloy it also counts how the atoms share the space.", "Our own script averages the atoms' charges, and gives any maximum of the density on a bond between two like atoms of a non-metal or metalloid to those atoms.", "Electrons between the atoms, as in an electride, count as an atom's unless the density has a maximum there.", "The values leave out spin–orbit coupling."], "caution": "The crystal's structure or ground state is in some doubt; see the notes after the results.", "values": {"mean_charges_e": {"Sr": 1.42, "Tl": 0.02, "Sb": -1.4, "O": -1.52}, "charges_of_unlike_sites_e": {"Sb1": -1.9, "Sb2": -1.15}, "mean_basin_volumes_Å3": {"Sr": 20.8, "Tl": 32.9, "Sb": 46.7, "O": 19.2}}, "structure": {"cell": {"a": 8.377, "c": 15.695}, "sites": [["Sr", "16l", 0.1564, 0.6564, 0.1539], ["Tl", "4c", 0, 0, 0], ["Sb", "4a", 0, 0, 0.25], ["Sb", "8h", 0.3764, 0.8764, 0], ["O", "4b", 0, 0.5, 0.25]], "relaxed_in": "r²SCAN+rVV10", "starting_structure": "a guess, made by putting other elements into another crystal's structure, and relaxing or resizing it with learned potentials"}, "ground_state": {"method": "r²SCAN+rVV10", "program": "our DFT code", "energy_above_hull_meV_per_atom": 4, "magnetic_order": "none"}, "notes_on_the_results": {"notes": ["The remaining notes are on the crystal's structure and ground state.", "The ground state's bands, in r²SCAN+rVV10, touch or overlap only slightly, and that functional can close a real gap.", "Spin–orbit coupling takes the ground state's density of states at the Fermi level from 0.16 to 0.08 per eV per atom."]}, "run_times": {"this_property": ["Our DFT code, r²SCAN+rVV10 single point with Bader charges (18 atoms, 200 k-points): 33 s on 16 vCPUs (Intel Xeon)."]}}